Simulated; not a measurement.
{"property": "binding of a point defect to a dislocation", "host": "Mo", "host_structure": "bcc", "dislocation": "1/2⟨111⟩ 71° mixed dislocation", "burgers_vector": "1/2⟨111⟩, 2.71 Å long", "line": "⟨111⟩", "glide_plane": "{110}", "defect": "Si in place of Mo", "series": ["Substitutes for Mo, and its vacancy, at the 1/2⟨111⟩ 71° mixed dislocation in Mo, by defect", "Si in place of Mo at the dislocations of Mo, by dislocation", "Substitutional Si at the 1/2⟨111⟩ 71° mixed dislocation in bcc elements, by host"], "definition": "The defect's energy in the perfect crystal less that at its best place found at the core, each over the same cell without it, so that a positive value means attraction. The defect is defined by the atoms added and removed, and may take any shape.", "cell": "A periodic cell of 609 atoms, 8.1 Å long along the line, has two straight dislocations of opposite sign. Each lies 22 Å from the nearest other, and the cell was strained to cancel its mean normal stresses across the line, which leaves shear stresses of up to 0.6 GPa. One dislocation takes the defect.", "method": "Plane-wave PAW DFT in our DFT code, at 0 K, with no vibrations or spin–orbit coupling. Every run has a cutoff of 330 eV (the middle of its fade, and below the program's default for many elements) and Gaussian smearing of 0.25 eV. PBEsol relaxed the structures, at its own lattice. The values in r²SCAN and RPBE are single points on those, scaled to each one's own volume. Each supercell's energy follows our DFT code's search for lower electronic states, magnetic ones included. The reference is a perfect supercell of 216 atoms with the same length along the line. Forces are under 0.02 eV/Å, with the atoms over 11 Å across the line from the defect held, on a 1×1×2 k-mesh that is shifted by a quarter step. Half-shifted meshes of 2×2×8 and 3×3×8 in the two cells, run from the same moments with no new search, change PBEsol's binding by +0.10 eV, which is added to each method's value. They also decide between places within 0.08 eV.", "search": "At the core the learned potential PET-MAD made 33 relaxations, from unlike sites and from random leaps. DFT relaxed 5 structures: the lowest of those and some sites picked for their strain or bonding. The perfect crystal was searched likewise, with 1 in DFT.", "known_errors": "This kind of calculation narrowly missed its check against measurements. r²SCAN gave 9 of 13 bindings within a factor of 1.5 (median error 18%), while H in Al, N in Fe, O in Ta and Ag in Al were 36 to 70% too weak. Differences between like cases had 13 of 16 signs right, but a median error of 53%, where 50% was allowed. That covers only the hosts Al, Fe, Ni, Cu, Ag, Ta and W. In a test with embedded-atom potentials, this cell bound a vacancy 9% more strongly in W and 9% more strongly in Fe than a cell over twice as wide. In 5 DFT repeats, a line at least half as long again changed the binding by 0.015 eV (3%) on average. In 11 random cases, a search twice as wide and from another seed changed none by over 0.03 eV (3%). On nine bindings in Al, Cu, Mo and W, eight of them in smaller cells, r²SCAN in VASP differed by 0.012 eV (2%) on average, and by at most 0.035 eV (9%). On 27 in Al, Nb and Ta it differed by 0.029 eV (4%) on average, and most for Fe, whose moments differed too: by 0.12 eV (14%) in Ta, and by 0.23 eV in Nb, where our DFT code found no binding. In 58 tests of r²SCAN, PBEsol and RPBE on small cells, these settings gave forces within 0.5% of those at 600 eV with the default cores.", "binding_energy_eV": {"PBEsol": 1.03, "r²SCAN": 1.11, "RPBE": 1.03}, "agreement": "All find attraction. They span 0.08 eV, or 8% of their mean size.", "by_place": {"about": "PBEsol's binding at each unlike place that it relaxed, on the relaxations' mesh, plus the finer meshes' change of the best place's binding. So the other rows can be 0.1 eV off.", "columns": ["x from the core's middle (Å)", "y", "the clean site's volume (% over the crystal's)", "nearest atoms", "binding (eV)"], "rows": [[-1.2, -0.6, -3.4, "11 Mo at 2.43–3.00 Å", 1.03], [1.2, -0.6, -3.1, "11 Mo at 2.43–2.99 Å", 1.0], [0.0, -2.8, -4.9, "14 Mo at 2.58–3.06 Å", 0.37], [-1.5, 1.9, 12.4, "11 Mo at 2.60–3.22 Å", 0.22], [-18.5, 0.2, 0.0, "14 Mo at 2.71–3.10 Å", 0.09, "between the dislocations"]]}, "structures_in_PBEsol": {"about": "Of the main states. Atoms are given in Å from the guest, with z along the line, and at the core y normal to {110}. The crystal's nearest neighbours are 2.71 Å apart. A Löwdin charge depends on its basis, and suits only a comparison of the two places.", "clean_core": {"atoms_unlike_the_crystal's_by_common_neighbour_analysis_in_2.71_ang_of_line": {"other": 4}}, "at_the_core": {"ang_from_the_core's_middle": 1.3, "side": "the extra half-plane's (compressed)", "clean_site's_Voronoi_volume_percent_over_the_crystal's": -3.4, "nearest_atoms": "11 Mo at 2.43–3.00 Å", "ang_off_its_site": 0.09, "host_atoms_that_moved_over_0.3_bonds": 0, "Lowdin_charge_e": -0.31, "moment_added_to_the_cell_muB": 0.0, "atoms": ["Si 0.00 0.00 0.00", "Mo 2.27 0.12 0.88", "Mo -2.30 0.23 -0.80", "Mo 1.19 -2.18 -0.89", "Mo -1.25 -2.12 0.97", "Mo -0.25 2.38 1.22", "Mo 0.00 0.03 -2.69", "Mo 0.03 0.05 2.71", "Mo -0.28 2.37 -1.43", "Mo 2.25 0.11 -1.78", "Mo -2.27 0.22 1.89", "Mo -1.24 -2.11 -1.73", "Mo 1.18 -2.17 1.81", "Mo 2.84 2.49 -0.27", "Mo -3.09 2.55 0.25"]}, "in_the_perfect_crystal": {"nearest_atoms": "14 Mo at 2.71–3.10 Å", "ang_off_its_site": 0.0, "host_atoms_that_moved_over_0.3_bonds": 0, "Lowdin_charge_e": -0.34, "moment_added_to_the_cell_muB": 0.0, "atoms": ["Si 0.00 0.00 0.00", "Mo -2.56 0.00 -0.91", "Mo -1.28 -2.21 0.91", "Mo 2.56 0.00 0.91", "Mo 1.28 -2.21 -0.91", "Mo 1.28 2.22 -0.91", "Mo -1.28 2.22 0.91", "Mo 0.00 0.00 -2.72", "Mo 0.00 0.00 2.72", "Mo -1.26 -2.18 -1.79", "Mo 1.26 -2.18 1.79", "Mo -1.26 2.19 -1.79", "Mo 1.26 2.19 1.79", "Mo 2.53 0.00 -1.79", "Mo -2.53 0.00 1.79"]}}, "run_times": ["PBEsol relaxation of the host alone in the dipole's cell, with a search for lower electronic states, in our DFT code (609 atoms): 175 s on one H200.", "a search of a defect's sites and shapes, with the learned potential PET-MAD, 2 runs (216 to 609 atoms): 73 to 92 s each on 16 vCPUs (AMD EPYC).", "PBEsol relaxation of the defect in the dipole's cell, with a search for lower electronic states, in our DFT code, 5 runs (609 atoms): 160 to 174 s each on one H200.", "PBEsol single point of the host alone in the dipole's cell, on a finer mesh, in our DFT code (609 atoms): 94 s on one H100.", "PBEsol single point of the defect in the dipole's cell, on a finer mesh, in our DFT code, 2 runs (609 atoms): 84 to 86 s each on one H200.", "r²SCAN single point of the defect in the dipole's cell, with a search for lower electronic states, in our DFT code (609 atoms): 257 s on one H200.", "r²SCAN single point of the host alone in the dipole's cell, with a search for lower electronic states, in our DFT code (609 atoms): 256 s on one H100.", "RPBE single point of the defect in the dipole's cell, with a search for lower electronic states, in our DFT code (609 atoms): 149 s on one H200.", "RPBE single point of the host alone in the dipole's cell, with a search for lower electronic states, in our DFT code (609 atoms): 140 s on one H200.", "PBEsol relaxation of the host alone in the perfect supercell, with a search for lower electronic states, in our DFT code (216 atoms): 694 s on 16 vCPUs (AMD EPYC).", "PBEsol relaxation of the defect in the perfect supercell, with a search for lower electronic states, in our DFT code (216 atoms): 746 s on 16 vCPUs (AMD EPYC).", "PBEsol single point of the host alone in the perfect supercell, on a finer mesh, in our DFT code (216 atoms): 24 s on one H100.", "PBEsol single point of the defect in the perfect supercell, on a finer mesh, in our DFT code (216 atoms): 26 s on one H200.", "r²SCAN single point of the defect in the perfect supercell, with a search for lower electronic states, in our DFT code (216 atoms): 1,236 s on 16 vCPUs (AMD EPYC).", "r²SCAN single point of the host alone in the perfect supercell, with a search for lower electronic states, in our DFT code (216 atoms): 1,395 s on 16 vCPUs (AMD EPYC).", "RPBE single point of the defect in the perfect supercell, with a search for lower electronic states, in our DFT code (216 atoms): 693 s on 16 vCPUs (AMD EPYC).", "RPBE single point of the host alone in the perfect supercell, with a search for lower electronic states, in our DFT code (216 atoms): 748 s on 16 vCPUs (AMD EPYC)."]}